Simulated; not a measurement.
{"material": "C2/m CoGe(110) on R-3m Ge₄As₂Te₇(0001)", "family": "metals on semiconductors and insulators", "design": {"substrate": "Ge4As2Te7", "film": "CoGe", "fit": 1}, "method": "One abrupt interface between two stoichiometric slabs in vacuum, at 0 K, with the film strained to the substrate. Indices are on the axes of each space group's standard setting. Each crystal was relaxed beforehand in r²SCAN+rVV10 in VASP. The learned potential PET-MAD ranked its faces and endings, and with D3 chose the arrangement, and but for magnetic metals and some other magnets set the film's thinning and inner displacements and each slab's far face, which DFT holds as they are. r²SCAN+rVV10 in our DFT code (PAW, 480 eV, dipole correction) relaxed up to 6 Å on each side of the interface, and the same atoms of each slab alone, for up to three pairs of endings. The values are those of the pair with the highest work of separation less the cost of its two cuts, which is the potential's less what the bare slabs gain in DFT. Band edges are those of the unstrained bulk crystals in HSE06, plus any spin–orbit shift, lined up by the atoms' potentials in each slab's middle, and followed to the interface along any field there. The spin–orbit shifts of Ge₄As₂Te₇ are HSE06's own, on that build. They're how far the whole zone's edges move, against the mean potential, when the coupling is turned on.", "check_against_measurements": {"summary": "The barriers were compared with published measurements on 249 pairs, whatever face was measured and with a pair's two barriers related by its measured gap, and were 0.45 eV off for electrons and 0.53 for holes (root mean square), with the largest misses on wide gaps. Their differences between two substrates under one metal beat predicting none, though for electrons only narrowly without the gaps of over 5 eV, but those between two metals on one substrate didn't: they were 0.44 eV off against 0.38, though 70% of those measured at 0.2 eV or more had the right sign. The works were compared with those of 62 pairs, mostly from liquid drops on ceramics or glass and then raised by 28% (the median by which the solid metals' calculated surface energies exceed their liquids' measured surface tensions), and were 0.76 J/m² too high on average, most of all on nitrides, SiC and diamond, and their differences were worse than predicting none (1.04 against 0.54 J/m²). The dipole is unchecked. Where two metals' barriers were calculated to differ by 0.65 eV or more, the measured difference was typically a third of that, so a ranking of metals is the calculation's, and may not hold in real contacts. The 25 electron barriers that were calculated at 0.6 eV or less, with 1.5 eV or more for holes, were 0.5 eV too low on average. About a fifth of the library was added after this comparison: most of its magnets, ordered alloys and semimetals, every crystal of over 24 atoms, and those with Pr, Nd or a noble gas. Eleven electron barriers with those metals, seven of them Cr's, were then 0.77 eV off, or 0.43 without Cr on BN, which was 2.2 eV too low. Three more were stopped unfinished.", "properties": {"electron barrier": {"bar": "missed, with an error in a change of substrate of 0.63 eV, against a bar of 0.40 and 1.31 for predicting no change", "least_change_taken_as_resolved": "0.65 eV"}, "hole barrier": {"bar": "missed, with an error in a change of substrate of 0.80 eV, against a bar of 0.40 and 1.71 for predicting no change", "least_change_taken_as_resolved": "0.8 eV"}}, "failed": {"a barrier's change between two metals on one substrate": "an error of 0.44 eV, against a bar of 0.40 and 0.38 for predicting no change", "work of separation": "an error in a change of 1.04 J/m², against a bar of 0.45 and 0.54 for predicting no change"}}, "known_limit": "Against measurements of liquid metals on crystals with a gap, this method's works of separation did worse than predicting no change. They are those of ideal, clean faces, and can be many times the measured ones, above all on diamond, SiC and nitrides. Our DFT code often warns that a k-mesh, which is shifted off Γ, lacks the crystal's symmetry. For 107 bulk crystals with that warning, the HSE06 gaps were within 0.1 eV of VASP's. Its effect on the slabs is untested.", "warnings": ["Nothing tests how far the two crystals would react in time, or whether this interface could be grown. Other faces, endings or oxygen contents can give very different values."], "caution": "Some of these results are doubtful; see the notes after them.", "substrate": {"formula": "Ge4As2Te7", "space_group": "R-3m", "lattice_lengths_A": [4.142, 4.142, 70.963], "face": "(0001)", "cells_in_the_ending": 1, "outer_planes_before_relaxing": "Te, As at 1.5 Å", "on_the_relaxed_bare_face": "each element's outermost atom lies at a depth of 0.0 Å for Te, 1.5 Å for As and 5.1 Å for Ge", "hse06_gap_eV": 0.12, "r2scan_rvv10_gap_without_spin_orbit_coupling_eV": 0.11, "spin_orbit_coupling_included": true, "bare_ionisation_energy_eV": 4.49, "bare_electron_affinity_eV": 4.37}, "film": {"formula": "CoGe", "space_group": "C2/m", "lattice_lengths_A": [11.555, 3.704, 4.861], "face": "(110)", "cells_in_the_ending": 1, "outer_planes_before_relaxing": "CoGe, Co₂ at 0.7 Å, CoGe at 1.4 Å, Ge at 2.2 Å", "on_the_relaxed_bare_face": "each element's outermost atom lies at a depth of 0.0 Å for Ge and 0.1 Å for Co", "note": "The lattice lengths are the unstrained crystal's, and the bare levels the strained film's.", "bare_work_function_eV": 4.86}, "fit": "3 cells of CoGe(110) on 6 of Ge₄As₂Te₇(0001), with [1-1-2] along [1-210], in 89.2 Å² and 174 atoms; the film is strained by +3.3% and −1.2% in the plane and −0.5% along its normal", "values": {"electron_barrier_eV": 0.23, "hole_barrier_eV": -0.11, "work_of_separation_J_per_m2": 1.72, "shortest_distance_across_A": 2.36, "interface_dipole_eV": 0.26}, "standard_errors": {"electron_barrier_eV": 0.2, "hole_barrier_eV": 0.2, "interface_dipole_eV": 0.2}, "definitions": {"electron_barrier_eV": "The substrate's conduction edge less the Fermi level.", "hole_barrier_eV": "The Fermi level less the substrate's valence edge.", "work_of_separation_J_per_m2": "The energy to part the interface into two relaxed slabs, with the film still strained.", "shortest_distance_across_A": "The shortest distance between an atom of the substrate and one of the film.", "interface_dipole_eV": "How far joining raises the film's levels against the substrate's, from where a common vacuum level puts them.", "standard_errors": "Rough allowances for tied endings, a field in a slab, charge in r²SCAN's bands or a semimetal's gap on the k-mesh. They aren't statistical, and leave out the method's own error."}, "search": ["the learned potential PET-MAD, with D3's dispersion, relaxed 48 placings of 3 pairs of endings, and has a work of separation of 1.73 J/m² for this one", "Ge₄As₂Te₇ ends, before relaxing and in one cell of its face, in Te, As at 1.5 Å", "CoGe ends, before relaxing and in one cell of its face, in CoGe, Co₂ at 0.7 Å, CoGe at 1.4 Å, Ge at 2.2 Å"], "other_endings": ["in the same DFT with CoGe ending in Ge, CoGe at 0.8 Å, Co₂ at 1.5 Å, CoGe at 2.2 Å, which ranks 0.90 J/m² behind: electron barrier 0.12 eV, hole barrier 0.00 eV, dipole +0.40 eV and work of separation 0.77 J/m², with a bare work function of 4.89 eV for CoGe and Co–Te nearest across (its joined cell's furthest atom, of Ge, moved 1.36 Å; less sure, for charge in r²SCAN's own bands, a negative barrier and a rearranged joined cell)", "in the same DFT with CoGe ending in Ge, Ge at 0.5 Å, CoGe at 1.3 Å, Co₂ at 2.0 Å, which ranks 1.15 J/m² behind: electron barrier 0.14 eV, hole barrier −0.02 eV, dipole +0.31 eV and work of separation 0.56 J/m², with a bare work function of 4.82 eV for CoGe and Co–Te nearest across (its joined cell's furthest atom, of Te, moved 0.87 Å; less sure, for charge in r²SCAN's own bands and a negative barrier)"], "bonding": "shortest distance across 2.36 Å (Co–As, the film's atom first); contacts within 1.17 times their covalent radii and 0.7 Å of both atoms' shortest: Co–As 3.4 per nm² at 2.36–2.44 Å, Co–Te 19.1 per nm² at 2.43–2.76 Å, Ge–As 2.2 per nm² at 2.67–2.68 Å, Ge–Te 3.4 per nm² at 2.72–3.02 Å", "structure": {"cell_A": [[-8.285, 0.0, 0.0], [2.071, -10.762, 0.0], [0.0, 0.0, 50.4]], "symbols": "Te As Te Ge Te Ge Te Ge Te Ge Te As Te Te As Te Ge Te Ge Te Ge Te Ge Te As Te Te As Te Ge Te Ge Te Ge Te Ge Te As Te Te As Te Ge Te Ge Te Ge Te Ge Te As Te Te As Te Ge Te Ge Te Ge Te Ge Te As Te Te As Te Ge Te Ge Te Ge Te Ge Te As Te Ge Ge Co Ge Co Co Ge Co Ge Ge Co Ge Co Co Ge Co Ge Ge Co Ge Co Co Ge Co Ge Ge Co Ge Co Co Ge Co Ge Ge Co Ge Co Co Ge Co Ge Ge Co Ge Co Co Ge Co Ge Ge Co Ge Co Co Ge Co Ge Ge Co Ge Co Co Ge Co Ge Ge Co Ge Co Co Ge Co Ge Ge Co Ge Co Co Ge Co Ge Ge Co Ge Co Co Ge Co Ge Ge Co Ge Co Co Ge Co", "substrate_atoms": 78, "positions_from_the_learned_potential_A": [[0.0, -7.17, 7.42], [-4.14, -4.78, 8.96], [-2.07, -5.98, 10.79], [-4.14, -7.17, 12.46], [-4.14, -4.78, 14.25], [-2.07, -5.98, 15.97], [-4.14, -7.17, 17.73], [-4.14, -4.78, 19.49], [-2.07, -5.98, 21.2], [-2.07, -3.59, 22.99], [-4.13, -4.78, 24.69], [-1.96, -5.98, 26.07], [-6.14, -3.25, 28.71], [-2.07, -3.59, 7.42], [-6.21, -1.2, 8.96], [-4.14, -2.39, 10.79], [-6.21, -3.59, 12.46], [-6.21, -1.2, 14.25], [-4.14, -2.39, 15.97], [-6.21, -3.59, 17.73], [-6.21, -1.2, 19.49], [-4.14, -2.39, 21.2], [-4.14, -0.0, 22.99], [-6.28, -1.22, 24.58], [-4.35, -2.55, 26.38], [-0.82, -0.48, 28.59], [-4.14, -7.17, 7.42], [0.0, -4.78, 8.96], [-6.21, -5.98, 10.79], [0.0, -7.17, 12.46], [0.0, -4.78, 14.25], [-6.21, -5.98, 15.97], [-0.0, -7.17, 17.73], [-0.0, -4.78, 19.49], [-6.21, -5.98, 21.2], [-6.21, -3.59, 22.99], [0.03, -4.75, 24.68], [-5.4, -6.58, 27.91], [-2.37, -3.61, 27.95], [-6.21, -3.59, 7.42], [-2.07, -1.2, 8.96], [0.0, -2.39, 10.79], [-2.07, -3.59, 12.46], [-2.07, -1.2, 14.25], [-0.0, -2.39, 15.97], [-2.07, -3.59, 17.73], [-2.07, -1.2, 19.49], [-0.0, -2.39, 21.2], [-0.0, -0.0, 22.99], [-2.05, -1.22, 24.73], [-0.15, -2.52, 26.41], [-2.35, -10.6, 27.62], [-6.21, -10.76, 7.42], [-2.07, -8.37, 8.96], [0.0, -9.56, 10.79], [-2.07, -10.76, 12.46], [-2.07, -8.37, 14.25], [-0.0, -9.57, 15.97], [-4.14, 0.0, 17.73], [-2.07, -8.37, 19.49], [-0.0, -9.57, 21.2], [-0.0, -7.17, 22.99], [-2.05, -8.32, 24.63], [-0.05, -9.74, 26.65], [-2.73, -6.97, 28.87], [-2.07, -10.76, 7.42], [-6.21, -8.37, 8.96], [-4.14, -9.56, 10.79], [-6.21, -10.76, 12.46], [-6.21, -8.37, 14.25], [-4.14, -9.57, 15.97], [0.0, 0.0, 17.73], [-6.21, -8.37, 19.49], [-4.14, -9.57, 21.2], [-4.14, -7.17, 22.99], [-6.21, -8.37, 24.53], [-4.97, -9.17, 28.11], [0.28, -7.2, 28.15], [0.38, -3.47, 42.98], [-5.23, -3.26, 42.48], [-0.85, -4.87, 41.56], [0.99, -6.52, 41.35], [-5.05, -5.96, 41.0], [-6.76, -4.23, 41.01], [-6.27, -1.9, 40.25], [-4.42, -3.61, 40.23], [-0.21, -4.12, 39.43], [-5.8, -4.94, 38.97], [-1.61, -5.55, 38.16], [0.19, -7.23, 38.07], [-5.82, -6.73, 37.45], [0.74, -4.94, 37.45], [-7.0, -2.65, 36.81], [-5.2, -4.32, 36.77], [-1.03, -4.97, 35.94], [-6.57, -5.74, 35.47], [-5.86, -2.76, 34.64], [-4.06, -4.44, 34.61], [-6.61, -7.54, 33.96], [-0.06, -5.75, 33.98], [0.49, -3.46, 33.39], [-5.98, -5.13, 33.29], [-5.24, -2.13, 32.42], [0.88, -6.49, 32.0], [-6.64, -3.53, 31.26], [-4.77, -5.13, 31.24], [-6.04, -1.15, 30.47], [-4.3, -2.95, 30.43], [-0.3, -4.2, 30.26], [-6.66, -5.74, 29.83], [-4.45, -7.05, 42.98], [-1.78, -6.85, 42.48], [-5.68, -8.46, 41.56], [-3.84, -10.11, 41.35], [-1.59, -9.54, 41.0], [-3.31, -7.81, 41.01], [-2.82, -5.49, 40.25], [-0.97, -7.19, 40.23], [-5.04, -7.71, 39.43], [-2.35, -8.53, 38.97], [-6.45, -9.14, 38.16], [-6.72, -0.05, 38.07], [-2.37, -10.32, 37.45], [-4.1, -8.53, 37.45], [-3.55, -6.23, 36.81], [-1.75, -7.91, 36.77], [-5.86, -8.55, 35.94], [-3.12, -9.32, 35.47], [-2.41, -6.36, 34.63], [-0.6, -8.04, 34.6], [-5.23, -0.36, 33.95], [-4.89, -9.34, 33.95], [-4.34, -7.05, 33.4], [-2.53, -8.75, 33.26], [-1.78, -5.71, 32.42], [-3.96, -10.1, 31.92], [-3.17, -7.14, 31.28], [-1.32, -8.82, 31.18], [-2.58, -4.74, 30.38], [-0.81, -6.49, 30.37], [-5.2, -7.72, 30.36], [-3.24, -9.37, 29.75], [-1.0, -10.64, 42.98], [1.67, -10.44, 42.48], [-4.3, -1.29, 41.56], [-2.46, -2.93, 41.35], [-0.21, -2.37, 41.0], [-1.93, -0.64, 41.01], [0.63, -9.07, 40.25], [-7.87, -0.02, 40.23], [-3.66, -0.54, 39.43], [-0.97, -1.35, 38.97], [-5.06, -1.96, 38.16], [-3.26, -3.64, 38.07], [-0.99, -3.14, 37.45], [-2.71, -1.35, 37.45], [-0.1, -9.82, 36.81], [-0.37, -0.73, 36.77], [-4.48, -1.38, 35.94], [-1.74, -2.15, 35.47], [1.05, -9.94, 34.63], [-7.5, -0.86, 34.6], [-1.78, -3.95, 33.97], [-3.51, -2.14, 33.97], [-0.87, -10.63, 33.3], [-1.17, -1.53, 33.27], [1.66, -9.38, 32.41], [-2.6, -3.01, 32.03], [0.29, -10.69, 31.06], [0.07, -1.58, 31.27], [0.86, -8.25, 30.53], [-5.66, -10.03, 30.2], [-3.76, -0.69, 30.09], [-1.86, -2.3, 29.95]], "relaxed_positions_A": [[0.0, -7.17, 7.42], [-4.14, -4.78, 8.96], [-2.07, -5.98, 10.79], [-4.14, -7.17, 12.46], [-4.14, -4.78, 14.25], [-2.07, -5.98, 15.97], [-4.14, -7.17, 17.73], [-4.14, -4.78, 19.49], [-2.07, -5.98, 21.2], [-2.07, -3.59, 22.99], [-4.13, -4.81, 24.71], [-1.95, -6.0, 26.03], [-6.18, -3.26, 28.75], [-2.07, -3.59, 7.42], [-6.21, -1.2, 8.96], [-4.14, -2.39, 10.79], [-6.21, -3.59, 12.46], [-6.21, -1.2, 14.25], [-4.14, -2.39, 15.97], [-6.21, -3.59, 17.73], [-6.21, -1.2, 19.49], [-4.14, -2.39, 21.2], [-4.14, 0.0, 22.99], [-6.24, -1.23, 24.56], [-4.38, -2.58, 26.44], [-0.79, -0.51, 28.64], [-4.14, -7.17, 7.42], [0.0, -4.78, 8.96], [-6.21, -5.98, 10.79], [0.0, -7.17, 12.46], [0.0, -4.78, 14.25], [-6.21, -5.98, 15.97], [0.0, -7.17, 17.73], [0.0, -4.78, 19.49], [-6.21, -5.98, 21.2], [-6.21, -3.59, 22.99], [0.07, -4.78, 24.72], [-5.39, -6.56, 27.91], [-2.39, -3.63, 27.98], [-6.21, -3.59, 7.42], [-2.07, -1.2, 8.96], [0.0, -2.39, 10.79], [-2.07, -3.59, 12.46], [-2.07, -1.2, 14.25], [0.0, -2.39, 15.97], [-2.07, -3.59, 17.73], [-2.07, -1.2, 19.49], [0.0, -2.39, 21.2], [0.0, 0.0, 22.99], [-2.04, -1.23, 24.76], [-0.22, -2.52, 26.39], [-2.35, -10.62, 27.61], [-6.21, -10.76, 7.42], [-2.07, -8.37, 8.96], [0.0, -9.56, 10.79], [-2.07, -10.76, 12.46], [-2.07, -8.37, 14.25], [0.0, -9.57, 15.97], [-4.14, 0.0, 17.73], [-2.07, -8.37, 19.49], [0.0, -9.57, 21.2], [0.0, -7.17, 22.99], [-2.07, -8.35, 24.62], [-0.01, -9.77, 26.71], [-2.73, -7.01, 28.88], [-2.07, -10.76, 7.42], [-6.21, -8.37, 8.96], [-4.14, -9.56, 10.79], [-6.21, -10.76, 12.46], [-6.21, -8.37, 14.25], [-4.14, -9.57, 15.97], [0.0, 0.0, 17.73], [-6.21, -8.37, 19.49], [-4.14, -9.57, 21.2], [-4.14, -7.17, 22.99], [-6.2, -8.39, 24.52], [-4.99, -9.16, 28.15], [0.27, -7.19, 28.16], [0.38, -3.46, 43.02], [-5.23, -3.26, 42.52], [-0.85, -4.87, 41.6], [0.99, -6.51, 41.39], [-5.05, -5.95, 41.04], [-6.76, -4.22, 41.05], [-6.27, -1.89, 40.3], [-4.42, -3.6, 40.27], [-0.21, -4.12, 39.48], [-5.81, -4.94, 39.01], [-1.61, -5.54, 38.2], [0.19, -7.22, 38.11], [-5.82, -6.73, 37.5], [0.74, -4.93, 37.49], [-7.0, -2.64, 36.85], [-5.2, -4.31, 36.81], [-1.03, -4.96, 35.98], [-6.57, -5.73, 35.51], [-5.86, -2.75, 34.66], [-4.06, -4.43, 34.65], [-6.62, -7.54, 33.98], [-0.06, -5.74, 34.0], [0.49, -3.46, 33.42], [-5.98, -5.14, 33.34], [-5.25, -2.12, 32.46], [0.89, -6.47, 32.01], [-6.65, -3.54, 31.3], [-4.8, -5.12, 31.27], [-6.07, -1.13, 30.5], [-4.33, -2.95, 30.45], [-0.32, -4.19, 30.29], [-6.7, -5.74, 29.8], [-4.45, -7.05, 43.02], [-1.78, -6.84, 42.52], [-5.68, -8.45, 41.6], [-3.84, -10.1, 41.39], [-1.6, -9.54, 41.04], [-3.31, -7.81, 41.05], [-2.82, -5.48, 40.3], [-0.97, -7.19, 40.27], [-5.04, -7.71, 39.48], [-2.35, -8.52, 39.01], [-6.45, -9.13, 38.2], [-6.72, -0.05, 38.11], [-2.37, -10.31, 37.5], [-4.1, -8.52, 37.49], [-3.55, -6.23, 36.85], [-1.75, -7.9, 36.81], [-5.86, -8.55, 35.98], [-3.12, -9.32, 35.51], [-2.39, -6.36, 34.66], [-0.6, -8.04, 34.63], [-5.24, -0.35, 33.97], [-4.89, -9.32, 33.97], [-4.33, -7.04, 33.42], [-2.53, -8.75, 33.3], [-1.81, -5.72, 32.45], [-3.95, -10.08, 31.94], [-3.16, -7.16, 31.27], [-1.34, -8.83, 31.2], [-2.6, -4.74, 30.4], [-0.82, -6.49, 30.41], [-5.22, -7.66, 30.35], [-3.23, -9.46, 29.74], [-1.0, -10.63, 43.02], [1.67, -10.43, 42.52], [-4.3, -1.28, 41.6], [-2.46, -2.93, 41.39], [-0.21, -2.36, 41.04], [-1.93, -0.63, 41.05], [0.63, -9.07, 40.3], [-7.87, -0.01, 40.27], [-3.66, -0.53, 39.48], [-0.97, -1.35, 39.01], [-5.07, -1.96, 38.2], [-3.26, -3.63, 38.11], [-0.99, -3.14, 37.5], [-2.71, -1.35, 37.49], [-0.1, -9.82, 36.85], [-0.37, -0.73, 36.81], [-4.48, -1.37, 35.98], [-1.74, -2.14, 35.51], [1.06, -9.93, 34.67], [-7.51, -0.85, 34.64], [-1.79, -3.94, 34.0], [-3.51, -2.13, 34.0], [-0.87, -10.61, 33.35], [-1.19, -1.52, 33.3], [1.64, -9.37, 32.43], [-2.6, -2.99, 32.04], [0.31, -10.69, 31.05], [0.06, -1.59, 31.32], [0.84, -8.24, 30.54], [-5.65, -10.0, 30.26], [-3.76, -0.69, 30.11], [-1.87, -2.3, 29.97]], "largest_force_eV_per_A": 0.028}, "notes_on_the_results": {"warnings": ["Spin–orbit coupling may close or invert Ge₄As₂Te₇'s gap, so its edges may be out by a few tenths of an eV.", "The Fermi level has reached r²SCAN's own valence band, whose carriers hold it back, so the barriers are less sure. The edges are read just behind the relaxed atoms.", "A negative barrier's size isn't reliable, since the edges were corrected after the charge had settled, and the k-mesh misses the band's extremum. It means that there is little or no barrier, and that the other is about the gap.", "The joined cell has rearranged, moving an atom of As in Ge₄As₂Te₇ by 1.9 Å, and another search could end elsewhere.", "The crystals have begun to react or mix, and the values include that. These atoms have lost at least half of their shortest bonds to their own crystal, and are bonded to the other: 1 As of Ge₄As₂Te₇ (from Te to Co).", "The comparison with measurements had no search of the whole zone, and took every spin–orbit shift from r²SCAN, so it doesn't test how the edges of Ge₄As₂Te₇ are found here."]}, "run_times": ["structure search with the learned potential PET-MAD and D3 (174 atoms): 724 s on 16 vCPUs (AMD EPYC).", "r²SCAN+rVV10 potentials and edges of a bulk crystal in our DFT code (13 atoms): 8 s on 16 vCPUs (AMD EPYC).", "HSE06 band edges of a bulk crystal in our DFT code (13 atoms): 43 s on 16 vCPUs (AMD EPYC).", "r²SCAN+rVV10 relaxation of a slab in our DFT code, 7 runs (78 to 174 atoms): 57 to 997 s each on 16 vCPUs (AMD EPYC, Intel Xeon).", "r²SCAN+rVV10 single point of a slab in our DFT code, 3 runs (174 atoms): 426 to 626 s each on 60 vCPUs (AMD EPYC, Intel Xeon).", "r²SCAN+rVV10 single point of a slab in our DFT code, 4 runs (78 to 96 atoms): 134 to 261 s each on 16 vCPUs (Intel Xeon).", "HSE06 band edges of Ge₄As₂Te₇, at listed points and over the zone, in our DFT code (13 atoms): 103 s on 16 vCPUs (AMD EPYC).", "HSE06 band edges of Ge₄As₂Te₇ over the zone, without and with spin–orbit coupling, each started from r²SCAN, in our DFT code (13 atoms): 436 s on 16 vCPUs (Intel Xeon)."]}